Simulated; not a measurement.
{"material": "Fm-3m GeTe(100) on Fm-3m SrO(100)", "family": "junctions of semiconductors and insulators", "design": {"substrate": "SrO", "film": "GeTe Fm-3m", "fit": 1}, "method": "One abrupt interface between two stoichiometric slabs in vacuum, at 0 K, with the film strained to the substrate. Indices are on the axes of each space group's standard setting. Each crystal was relaxed beforehand in r²SCAN+rVV10 in VASP. The learned potential PET-MAD ranked its faces and endings, and with D3 chose the arrangement, and but for magnetic metals and some other magnets set the film's thinning and inner displacements and each slab's far face, which DFT holds as they are. r²SCAN+rVV10 in our DFT code (PAW, 480 eV, dipole correction) relaxed up to 6 Å on each side of the interface, and the same atoms of each slab alone, for up to three pairs of endings. The values are those of the pair with the highest work of separation less the cost of its two cuts, which is the potential's less what the bare slabs gain in DFT. Band edges are those of the unstrained bulk crystals in HSE06, plus any spin–orbit shift from r²SCAN in VASP, lined up by the atoms' potentials in each slab's middle, and followed to the interface along any field there.", "check_against_measurements": {"summary": "The valence offsets were compared with published measurements on 103 pairs, whatever face was measured, and the conduction offsets on 40, many of them derived from measured gaps. They were 0.91 and 0.93 eV off (root mean square). Half of the valence offsets were within 0.38 eV, but 19 missed by over 1 eV, and the worst by 3.9 eV. Sorted afterwards, those with a face that is said to be made neutral by a partly filled plane, or with a warning of a field, did no better than predicting no change, and those with a gap of over 6 eV were about 1.2 eV off. The work and the dipole are unchecked. About a fifth of the library was added after this comparison: most of its magnets, ordered alloys and semimetals, every crystal of over 24 atoms, and those with Pr, Nd or a noble gas.", "properties": {"valence offset": {"bar": "missed, with a mean error in a change of 0.92 eV, against a bar of 0.35 and 1.76 for predicting no change", "least_change_taken_as_resolved": "0.95 eV"}, "conduction offset": {"bar": "missed, with a mean error in a change of 0.70 eV, against a bar of 0.35 and 1.42 for predicting no change", "least_change_taken_as_resolved": "0.95 eV"}}}, "known_limit": "Our DFT code often warns that a k-mesh, which is shifted off Γ, lacks the crystal's symmetry. For 107 bulk crystals with that warning, the HSE06 gaps were within 0.1 eV of VASP's. Its effect on the slabs is untested.", "warnings": ["Spin–orbit coupling may close or invert GeTe's gap, which these edges don't allow for, so they may be out by a few tenths of an eV.", "Nothing tests how far the two crystals would react in time, or whether this interface could be grown. Other faces, endings or oxygen contents can give very different values."], "substrate": {"formula": "SrO", "space_group": "Fm-3m", "lattice_lengths_A": [5.149, 5.149, 5.149], "face": "(100)", "cells_in_the_ending": 1, "outer_planes_before_relaxing": "SrO, SrO at 2.6 Å", "on_the_relaxed_bare_face": "each element's outermost atom lies at a depth of 0.0 Å for Sr and 0.1 Å for O", "hse06_gap_eV": 4.77, "r2scan_rvv10_gap_without_spin_orbit_coupling_eV": 3.75, "spin_orbit_coupling_included": true, "bare_ionisation_energy_eV": 4.81, "bare_electron_affinity_eV": 0.04}, "film": {"formula": "GeTe", "space_group": "Fm-3m", "lattice_lengths_A": [5.945, 5.945, 5.945], "face": "(100)", "cells_in_the_ending": 1, "outer_planes_before_relaxing": "GeTe, GeTe at 3.0 Å", "on_the_relaxed_bare_face": "each element's outermost atom lies at a depth of 0.0 Å for Te and 0.3 Å for Ge", "note": "The lattice lengths are the unstrained crystal's, and the bare levels the strained film's.", "hse06_gap_eV": 0.28, "r2scan_rvv10_gap_without_spin_orbit_coupling_eV": 0.12, "spin_orbit_coupling_included": true, "bare_ionisation_energy_eV": 4.2, "bare_electron_affinity_eV": 3.92}, "fit": "4 cells of GeTe(100) on 5 of SrO(100), with [01-1] along [01-3], in 66.3 Å² and 134 atoms; the film is strained by −3.2% and −3.2% in the plane and −0.1% along its normal", "values": {"valence_offset_eV": 2.61, "conduction_offset_eV": -1.88, "work_of_separation_J_per_m2": 0.66, "shortest_distance_across_A": 1.86, "interface_dipole_eV": 2.0, "alignment": "straddling (type I), with the lower conduction edge in GeTe and the higher valence edge in GeTe"}, "standard_errors": {}, "definitions": {"valence_offset_eV": "The film's valence edge less the substrate's.", "conduction_offset_eV": "The film's conduction edge less the substrate's.", "work_of_separation_J_per_m2": "The energy to part the interface into two relaxed slabs, with the film still strained.", "shortest_distance_across_A": "The shortest distance between an atom of the substrate and one of the film.", "interface_dipole_eV": "How far joining raises the film's levels against the substrate's, from where a common vacuum level puts them."}, "search": ["the learned potential PET-MAD, with D3's dispersion, relaxed 32 placings, and has a work of separation of 0.71 J/m² for this one", "SrO ends, before relaxing and in one cell of its face, in SrO, SrO at 2.6 Å", "GeTe ends, before relaxing and in one cell of its face, in GeTe, GeTe at 3.0 Å"], "other_endings": [], "bonding": "shortest distance across 1.86 Å (Ge–O, the film's atom first); contacts within 1.17 times their covalent radii and 0.7 Å of both atoms' shortest: Ge–O 1.5 per nm² at 1.86 Å, Te–Sr 6.0 per nm² at 3.39–3.53 Å, Ge–Sr 1.5 per nm² at 3.45 Å", "structure": {"cell_A": [[3.641, 7.282, 0.0], [-7.282, 3.641, 0.0], [0.0, 0.0, 53.76]], "symbols": "Sr O Sr O Sr O Sr O Sr O Sr O Sr O Sr O Sr O Sr O Sr O Sr O Sr O Sr O Sr O Sr O Sr O Sr O Sr O Sr O Sr O Sr O Sr O Sr O Sr O Sr O Sr O Sr O Sr O Sr O Sr O Sr O Sr O Sr O Sr O Ge Te Ge Te Ge Te Ge Te Ge Te Ge Te Ge Te Ge Te Ge Te Ge Te Ge Te Ge Te Ge Te Ge Te Ge Te Ge Te Ge Te Ge Te Ge Te Ge Te Ge Te Ge Te Ge Te Ge Te Ge Te Ge Te Ge Te Ge Te Ge Te Ge Te Ge Te Ge Te", "substrate_atoms": 70, "positions_from_the_learned_potential_A": [[-3.64, 3.64, 7.13], [-1.82, 5.46, 7.2], [-1.82, 5.46, 9.68], [-3.64, 3.64, 9.69], [-3.64, 3.64, 12.27], [-1.82, 5.46, 12.27], [-1.82, 5.46, 14.84], [-3.64, 3.64, 14.84], [-3.64, 3.64, 17.41], [-1.82, 5.46, 17.41], [-1.83, 5.46, 19.99], [-3.6, 3.61, 20.03], [-3.71, 3.73, 22.64], [-1.8, 5.46, 22.4], [-3.64, 7.28, 7.13], [-1.82, 9.1, 7.2], [-1.82, 9.1, 9.68], [-3.64, 7.28, 9.69], [-3.64, 7.28, 12.27], [-1.82, 9.1, 12.27], [-1.82, 9.1, 14.84], [-3.64, 7.28, 14.84], [-3.64, 7.28, 17.41], [-1.82, 9.1, 17.41], [-1.81, 9.09, 19.99], [-3.64, 7.28, 19.98], [-3.64, 7.28, 22.62], [-1.8, 9.11, 22.4], [3.64, 7.28, 7.13], [-5.46, 5.46, 7.2], [-5.46, 5.46, 9.68], [-0.0, 0.0, 9.69], [0.0, 0.0, 12.27], [-5.46, 5.46, 12.27], [-5.46, 5.46, 14.84], [0.0, 0.0, 14.84], [0.0, 0.0, 17.41], [-5.46, 5.46, 17.41], [-5.45, 5.47, 19.99], [-0.03, 0.03, 20.01], [-3.57, 10.83, 22.57], [-5.46, 5.45, 22.4], [-0.0, 3.64, 7.13], [1.82, 5.46, 7.2], [1.82, 5.46, 9.68], [-0.0, 3.64, 9.69], [-0.0, 3.64, 12.27], [1.82, 5.46, 12.27], [1.82, 5.46, 14.84], [-0.0, 3.64, 14.84], [-0.0, 3.64, 17.41], [1.82, 5.46, 17.41], [1.82, 5.46, 19.98], [-0.03, 3.61, 20.02], [0.1, 3.72, 22.61], [1.82, 5.48, 22.4], [-0.0, 7.28, 7.13], [-1.82, 1.82, 7.2], [-1.82, 1.82, 9.68], [-0.0, 7.28, 9.69], [-0.0, 7.28, 12.27], [-1.82, 1.82, 12.27], [-1.82, 1.82, 14.84], [-0.0, 7.28, 14.84], [-0.0, 7.28, 17.41], [-1.82, 1.82, 17.41], [-1.82, 1.82, 19.96], [0.04, 7.32, 20.02], [-0.08, 7.22, 22.62], [-1.8, 1.83, 23.09], [-0.73, 8.5, 46.39], [-3.29, 7.49, 46.63], [-3.4, 7.55, 43.76], [-0.58, 8.42, 43.61], [-0.62, 8.44, 40.64], [-3.35, 7.53, 40.64], [-3.35, 7.53, 37.66], [-0.62, 8.44, 37.66], [-0.62, 8.44, 34.69], [-3.35, 7.53, 34.69], [-3.35, 7.53, 31.72], [-0.62, 8.44, 31.72], [-0.6, 8.43, 28.67], [-3.32, 7.55, 28.69], [-3.44, 7.47, 25.95], [-0.61, 8.49, 25.79], [-2.55, 4.86, 46.39], [-5.11, 3.85, 46.63], [-5.22, 3.91, 43.76], [-2.41, 4.78, 43.61], [-2.44, 4.8, 40.64], [-5.17, 3.89, 40.64], [-5.17, 3.89, 37.66], [-2.44, 4.8, 37.66], [-2.44, 4.8, 34.69], [-5.17, 3.89, 34.69], [-5.17, 3.89, 31.72], [-2.44, 4.8, 31.72], [-2.48, 4.72, 28.64], [-5.16, 3.91, 28.72], [-5.29, 3.82, 25.96], [-2.42, 4.8, 25.79], [2.91, 6.68, 46.39], [0.35, 5.67, 46.63], [0.24, 5.73, 43.76], [3.06, 6.6, 43.61], [3.02, 6.62, 40.64], [0.29, 5.71, 40.64], [0.29, 5.71, 37.66], [3.02, 6.62, 37.66], [3.02, 6.62, 34.69], [0.29, 5.71, 34.69], [0.29, 5.71, 31.72], [3.02, 6.62, 31.72], [2.96, 6.64, 28.71], [0.3, 5.73, 28.73], [0.2, 5.62, 25.97], [3.02, 6.64, 25.82], [1.09, 3.04, 46.39], [-1.47, 2.03, 46.63], [-1.58, 2.09, 43.76], [1.24, 2.96, 43.61], [1.2, 2.98, 40.64], [-1.53, 2.07, 40.64], [-1.53, 2.07, 37.66], [1.2, 2.98, 37.66], [1.2, 2.98, 34.69], [-1.53, 2.07, 34.69], [-1.53, 2.07, 31.72], [1.2, 2.98, 31.72], [1.13, 2.95, 28.71], [-1.5, 2.09, 28.83], [-1.67, 1.93, 24.96], [1.2, 3.01, 25.82]], "relaxed_positions_A": [[-3.64, 3.64, 7.13], [-1.82, 5.46, 7.2], [-1.82, 5.46, 9.68], [-3.64, 3.64, 9.69], [-3.64, 3.64, 12.27], [-1.82, 5.46, 12.27], [-1.82, 5.46, 14.84], [-3.64, 3.64, 14.84], [-3.64, 3.64, 17.41], [-1.82, 5.46, 17.41], [-1.83, 5.47, 19.98], [-3.6, 3.62, 20.03], [-3.71, 3.74, 22.62], [-1.8, 5.47, 22.39], [-3.64, 7.28, 7.13], [-1.82, 9.1, 7.2], [-1.82, 9.1, 9.68], [-3.64, 7.28, 9.69], [-3.64, 7.28, 12.27], [-1.82, 9.1, 12.27], [-1.82, 9.1, 14.84], [-3.64, 7.28, 14.84], [-3.64, 7.28, 17.41], [-1.82, 9.1, 17.41], [-1.81, 9.1, 19.98], [-3.64, 7.29, 20.0], [-3.64, 7.29, 22.61], [-1.81, 9.12, 22.39], [3.64, 7.28, 7.13], [-5.46, 5.46, 7.2], [-5.46, 5.46, 9.68], [-0.0, 0.0, 9.69], [0.0, 0.0, 12.27], [-5.46, 5.46, 12.27], [-5.46, 5.46, 14.84], [0.0, 0.0, 14.84], [0.0, 0.0, 17.41], [-5.46, 5.46, 17.41], [-5.46, 5.47, 19.98], [-0.03, 0.04, 20.01], [-3.57, 10.84, 22.57], [-5.46, 5.46, 22.4], [-0.0, 3.64, 7.13], [1.82, 5.46, 7.2], [1.82, 5.46, 9.68], [-0.0, 3.64, 9.69], [0.0, 3.64, 12.27], [1.82, 5.46, 12.27], [1.82, 5.46, 14.84], [0.0, 3.64, 14.84], [0.0, 3.64, 17.41], [1.82, 5.46, 17.41], [1.83, 5.47, 19.98], [-0.02, 3.61, 20.02], [0.1, 3.74, 22.6], [1.81, 5.49, 22.4], [-0.0, 7.28, 7.13], [-1.82, 1.82, 7.2], [-1.82, 1.82, 9.68], [-0.0, 7.28, 9.69], [0.0, 7.28, 12.27], [-1.82, 1.82, 12.27], [-1.82, 1.82, 14.84], [0.0, 7.28, 14.84], [0.0, 7.28, 17.41], [-1.82, 1.82, 17.41], [-1.82, 1.83, 19.95], [0.04, 7.32, 20.02], [-0.08, 7.23, 22.6], [-1.8, 1.86, 23.07], [-0.73, 8.49, 46.41], [-3.29, 7.47, 46.64], [-3.39, 7.54, 43.77], [-0.58, 8.4, 43.63], [-0.61, 8.42, 40.65], [-3.35, 7.51, 40.65], [-3.35, 7.51, 37.68], [-0.61, 8.42, 37.68], [-0.61, 8.42, 34.71], [-3.35, 7.51, 34.71], [-3.35, 7.51, 31.74], [-0.61, 8.42, 31.74], [-0.62, 8.42, 28.7], [-3.35, 7.48, 28.8], [-3.45, 7.48, 26.05], [-0.64, 8.42, 25.78], [-2.55, 4.84, 46.41], [-5.11, 3.83, 46.64], [-5.21, 3.89, 43.77], [-2.4, 4.76, 43.63], [-2.44, 4.78, 40.65], [-5.17, 3.87, 40.65], [-5.17, 3.87, 37.68], [-2.44, 4.78, 37.68], [-2.44, 4.78, 34.71], [-5.17, 3.87, 34.71], [-5.17, 3.87, 31.74], [-2.44, 4.78, 31.74], [-2.48, 4.71, 28.63], [-5.18, 3.85, 28.74], [-5.28, 3.89, 26.0], [-2.45, 4.74, 25.76], [2.91, 6.66, 46.41], [0.35, 5.65, 46.64], [0.25, 5.71, 43.77], [3.06, 6.58, 43.63], [3.03, 6.6, 40.65], [0.3, 5.69, 40.65], [0.3, 5.69, 37.68], [3.03, 6.6, 37.68], [3.03, 6.6, 34.71], [0.3, 5.69, 34.71], [0.3, 5.69, 31.74], [3.03, 6.6, 31.74], [2.96, 6.61, 28.72], [0.28, 5.67, 28.75], [0.2, 5.69, 26.0], [2.99, 6.57, 25.82], [1.09, 3.02, 46.41], [-1.47, 2.01, 46.64], [-1.57, 2.07, 43.77], [1.24, 2.94, 43.63], [1.21, 2.96, 40.65], [-1.52, 2.05, 40.65], [-1.52, 2.05, 37.68], [1.21, 2.96, 37.68], [1.21, 2.96, 34.71], [-1.52, 2.05, 34.71], [-1.52, 2.05, 31.74], [1.21, 2.96, 31.74], [1.12, 2.95, 28.71], [-1.54, 2.03, 28.86], [-1.68, 1.93, 24.92], [1.17, 2.95, 25.81]], "largest_force_eV_per_A": 0.073}, "run_times": ["structure search with the learned potential PET-MAD and D3 (134 atoms): 123 s on 16 vCPUs (Intel Xeon).", "r²SCAN+rVV10 potentials and edges of a bulk crystal in our DFT code, 2 runs (2 atoms): 3 to 6 s each on 16 vCPUs (AMD EPYC, Intel Xeon).", "HSE06 band edges of a bulk crystal in our DFT code, 2 runs (2 atoms): 5 to 6 s each on 16 vCPUs (AMD EPYC, Intel Xeon).", "r²SCAN+rVV10 relaxation of a slab in our DFT code, 3 runs (64 to 134 atoms): 30 to 507 s each on 16 vCPUs (AMD EPYC).", "r²SCAN+rVV10 single point of a slab in our DFT code, 3 runs (64 to 134 atoms): 36 to 563 s each on 16 vCPUs (AMD EPYC, Intel Xeon)."]}